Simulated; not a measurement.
{"material": "F-43m GaN(100) on Fm-3m NaI(100)", "family": "junctions of semiconductors and insulators", "design": {"substrate": "NaI", "film": "GaN F-43m", "fit": 1}, "method": "One abrupt interface between two stoichiometric slabs in vacuum, at 0 K, with the film strained to the substrate. Indices are on the axes of each space group's standard setting. Each crystal was relaxed beforehand in r²SCAN+rVV10 in VASP. The learned potential PET-MAD ranked its faces and endings, and with D3 chose the arrangement, and but for magnetic metals and some other magnets set the film's thinning and inner displacements and each slab's far face, which DFT holds as they are. r²SCAN+rVV10 in our DFT code (PAW, 480 eV, dipole correction) relaxed up to 6 Å on each side of the interface, and the same atoms of each slab alone, for up to three pairs of endings. The values are those of the pair with the highest work of separation less the cost of its two cuts, which is the potential's less what the bare slabs gain in DFT. Band edges are those of the unstrained bulk crystals in HSE06, plus any spin–orbit shift from r²SCAN in VASP, lined up by the atoms' potentials in each slab's middle, and followed to the interface along any field there.", "check_against_measurements": {"summary": "The valence offsets were compared with published measurements on 103 pairs, whatever face was measured, and the conduction offsets on 40, many of them derived from measured gaps. They were 0.91 and 0.93 eV off (root mean square). Half of the valence offsets were within 0.38 eV, but 19 missed by over 1 eV, and the worst by 3.9 eV. Sorted afterwards, those with a face that is said to be made neutral by a partly filled plane, or with a warning of a field, did no better than predicting no change, and those with a gap of over 6 eV were about 1.2 eV off. The work and the dipole are unchecked. About a fifth of the library was added after this comparison: most of its magnets, ordered alloys and semimetals, every crystal of over 24 atoms, and those with Pr, Nd or a noble gas.", "properties": {"valence offset": {"bar": "missed, with a mean error in a change of 0.92 eV, against a bar of 0.35 and 1.76 for predicting no change", "least_change_taken_as_resolved": "0.95 eV"}, "conduction offset": {"bar": "missed, with a mean error in a change of 0.70 eV, against a bar of 0.35 and 1.42 for predicting no change", "least_change_taken_as_resolved": "0.95 eV"}}}, "known_limit": "Our DFT code often warns that a k-mesh, which is shifted off Γ, lacks the crystal's symmetry. For 107 bulk crystals with that warning, the HSE06 gaps were within 0.1 eV of VASP's. Its effect on the slabs is untested.", "warnings": ["Nothing tests how far the two crystals would react in time, or whether this interface could be grown. Other faces, endings or oxygen contents can give very different values."], "caution": "Some of these results are doubtful; see the notes after them.", "substrate": {"formula": "NaI", "space_group": "Fm-3m", "lattice_lengths_A": [6.381, 6.381, 6.381], "face": "(100)", "cells_in_the_ending": 1, "outer_planes_before_relaxing": "NaI, NaI at 3.2 Å", "on_the_relaxed_bare_face": "each element's outermost atom lies at a depth of 0.0 Å for I and 0.2 Å for Na", "hse06_gap_eV": 4.47, "r2scan_rvv10_gap_without_spin_orbit_coupling_eV": 4.49, "spin_orbit_coupling_included": true, "bare_ionisation_energy_eV": 6.15, "bare_electron_affinity_eV": 1.68}, "film": {"formula": "GaN", "space_group": "F-43m", "lattice_lengths_A": [4.497, 4.497, 4.497], "face": "(100)", "cells_in_the_ending": 2, "outer_planes_before_relaxing": "Ga, N₂ at 1.1 Å, Ga₂ at 2.2 Å", "on_the_relaxed_bare_face": "each element's outermost atom lies at a depth of 0.0 Å for Ga and 0.6 Å for N", "note": "The lattice lengths are the unstrained crystal's, and the bare levels the strained film's.", "hse06_gap_eV": 3.0, "r2scan_rvv10_gap_without_spin_orbit_coupling_eV": 2.14, "spin_orbit_coupling_included": true, "bare_ionisation_energy_eV": 5.47, "bare_electron_affinity_eV": 2.47}, "fit": "2 cells of GaN(100) on 1 of NaI(100), with [001] along [011], in 20.4 Å² and 48 atoms; the film is strained by +0.3% and +0.3% in the plane and −0.3% along its normal", "values": {"valence_offset_eV": 0.27, "conduction_offset_eV": -1.19, "work_of_separation_J_per_m2": 1.16, "shortest_distance_across_A": 2.38, "interface_dipole_eV": -0.4, "alignment": "straddling (type I), with the lower conduction edge in GaN and the higher valence edge in GaN"}, "standard_errors": {}, "definitions": {"valence_offset_eV": "The film's valence edge less the substrate's.", "conduction_offset_eV": "The film's conduction edge less the substrate's.", "work_of_separation_J_per_m2": "The energy to part the interface into two relaxed slabs, with the film still strained.", "shortest_distance_across_A": "The shortest distance between an atom of the substrate and one of the film.", "interface_dipole_eV": "How far joining raises the film's levels against the substrate's, from where a common vacuum level puts them."}, "search": ["the learned potential PET-MAD, with D3's dispersion, relaxed 32 placings of 2 pairs of endings, and has a work of separation of 1.21 J/m² for this one", "NaI ends, before relaxing and in one cell of its face, in NaI, NaI at 3.2 Å", "GaN(100) is made neutral by a partly filled outer plane, and ends, before relaxing and in 2 cells of its face, in Ga, N₂ at 1.1 Å, Ga₂ at 2.2 Å"], "other_endings": ["in the same DFT with GaN ending in N, Ga₂ at 1.1 Å, N₂ at 2.2 Å, which ranks 0.57 J/m² behind: valence offset +0.02 eV, conduction offset −1.45 eV, dipole +3.09 eV and work of separation 0.96 J/m², with a bare ionisation energy of 9.22 eV for GaN and N–Na nearest across (its joined cell's furthest atom, of I, moved 0.34 Å; less sure, for states deep in a bare slab's gap)"], "bonding": "shortest distance across 2.38 Å (N–Na, the film's atom first); contacts within 1.17 times their covalent radii and 0.7 Å of both atoms' shortest: N–Na 9.8 per nm² at 2.38 Å, Ga–I 4.9 per nm² at 2.63 Å", "structure": {"cell_A": [[4.512, 0.0, 0.0], [0.0, 4.512, 0.0], [0.0, 0.0, 51.2]], "symbols": "Na I Na I Na I Na I Na I Na I Ga N N Ga Ga N N Ga Ga N N Ga Ga N N Ga Ga N N Ga Ga N N Ga Ga N N Ga Ga N N Ga Ga N N Ga", "substrate_atoms": 12, "positions_from_the_learned_potential_A": [[2.26, 2.26, 6.87], [0.01, 4.51, 6.7], [0.01, 0.0, 9.91], [2.26, 2.26, 9.97], [2.26, 2.26, 13.13], [0.0, 0.0, 13.13], [0.0, 0.0, 16.32], [2.26, 2.26, 16.32], [2.24, 2.26, 19.37], [4.5, 0.02, 19.6], [4.42, 4.49, 24.23], [2.37, 2.47, 22.7], [4.37, 2.19, 44.5], [1.04, 3.37, 43.95], [3.19, 1.01, 43.94], [4.37, 4.45, 42.82], [2.11, 2.2, 42.82], [0.99, 1.06, 41.7], [3.24, 3.32, 41.69], [4.37, 2.19, 40.58], [2.11, 4.45, 40.58], [0.99, 3.32, 39.47], [3.24, 1.07, 39.47], [4.37, 4.45, 38.34], [2.11, 2.19, 38.34], [0.99, 1.07, 37.22], [3.24, 3.32, 37.22], [4.37, 2.19, 36.1], [2.11, 4.45, 36.1], [0.99, 3.32, 34.98], [3.24, 1.07, 34.98], [4.37, 4.45, 33.86], [2.11, 2.19, 33.86], [0.99, 1.07, 32.74], [3.24, 3.32, 32.74], [4.37, 2.19, 31.62], [2.11, 4.45, 31.62], [0.99, 3.32, 30.51], [3.24, 1.06, 30.51], [4.37, 4.45, 29.39], [2.12, 2.19, 29.39], [0.99, 1.06, 28.28], [3.25, 3.32, 28.28], [4.38, 2.19, 27.15], [2.12, 4.45, 27.15], [0.96, 3.35, 26.03], [3.28, 1.03, 26.03], [2.15, 2.22, 25.28]], "relaxed_positions_A": [[2.26, 2.26, 6.87], [0.01, 4.51, 6.7], [0.01, 0.0, 9.91], [2.26, 2.26, 9.97], [2.26, 2.26, 13.13], [0.0, 0.0, 13.13], [0.0, 0.0, 16.32], [2.26, 2.26, 16.32], [2.24, 2.26, 19.41], [4.51, 0.01, 19.57], [4.42, 4.49, 24.22], [2.35, 2.44, 22.69], [4.37, 2.19, 44.52], [1.04, 3.37, 43.96], [3.19, 1.01, 43.96], [4.37, 4.45, 42.83], [2.12, 2.19, 42.83], [0.99, 1.06, 41.71], [3.24, 3.32, 41.71], [4.37, 2.19, 40.59], [2.12, 4.45, 40.59], [0.99, 3.32, 39.48], [3.25, 1.06, 39.48], [4.37, 4.45, 38.36], [2.12, 2.19, 38.36], [0.99, 1.06, 37.24], [3.25, 3.32, 37.24], [4.37, 2.19, 36.12], [2.12, 4.45, 36.12], [0.99, 3.32, 35.0], [3.25, 1.06, 35.0], [4.37, 4.45, 33.87], [2.12, 2.19, 33.87], [0.99, 1.06, 32.75], [3.25, 3.32, 32.75], [4.37, 2.19, 31.63], [2.12, 4.45, 31.63], [0.99, 3.32, 30.52], [3.25, 1.06, 30.52], [4.37, 4.45, 29.4], [2.12, 2.19, 29.4], [0.99, 1.06, 28.29], [3.25, 3.32, 28.28], [4.38, 2.19, 27.17], [2.12, 4.45, 27.17], [0.95, 3.36, 26.03], [3.29, 1.02, 26.03], [2.15, 2.22, 25.3]], "largest_force_eV_per_A": 0.069}, "notes_on_the_results": {"warnings": ["GaN's bare levels, and so the dipole, are those of its partly filled plane, and may be far from a real surface's. So may the line-up, where the crystals hardly bond.", "The joined cell has rearranged, moving an atom of Na in NaI by 1.5 Å, and another search could end elsewhere."]}, "run_times": ["structure search with the learned potential PET-MAD and D3 (48 atoms): 147 s on 16 vCPUs (AMD EPYC).", "r²SCAN+rVV10 potentials and edges of a bulk crystal in our DFT code, 2 runs (2 atoms): 6 to 7 s each on 16 vCPUs (AMD EPYC, Intel Xeon).", "HSE06 band edges of a bulk crystal in our DFT code, 2 runs (2 atoms): 4 to 5 s each on 16 vCPUs (AMD EPYC).", "r²SCAN+rVV10 relaxation of a slab in our DFT code, 5 runs (12 to 48 atoms): 14 to 182 s each on 16 vCPUs (AMD EPYC, Intel Xeon).", "r²SCAN+rVV10 single point of a slab in our DFT code, 5 runs (12 to 48 atoms): 8 to 73 s each on 16 vCPUs (AMD EPYC, Intel Xeon)."]}